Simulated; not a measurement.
{"material": "I4/mcm Ta₂B(211) on F-43m InAs(110)", "family": "metals on semiconductors and insulators", "design": {"substrate": "InAs", "film": "Ta2B", "fit": 1}, "method": "One abrupt interface between two stoichiometric slabs in vacuum, at 0 K, with the film strained to the substrate. Indices are on the axes of each space group's standard setting. Each crystal was relaxed beforehand in r²SCAN+rVV10 in VASP. The learned potential PET-MAD ranked its faces and endings, and with D3 chose the arrangement, and but for magnetic metals and some other magnets set the film's thinning and inner displacements and each slab's far face, which DFT holds as they are. r²SCAN+rVV10 in our DFT code (PAW, 480 eV, dipole correction) relaxed up to 6 Å on each side of the interface, and the same atoms of each slab alone, for up to three pairs of endings. The values are those of the pair with the highest work of separation less the cost of its two cuts, which is the potential's less what the bare slabs gain in DFT. Band edges are those of the unstrained bulk crystals in HSE06, plus any spin–orbit shift from r²SCAN in VASP, lined up by the atoms' potentials in each slab's middle, and followed to the interface along any field there.", "check_against_measurements": {"summary": "The barriers were compared with published measurements on 249 pairs, whatever face was measured and with a pair's two barriers related by its measured gap, and were 0.45 eV off for electrons and 0.53 for holes (root mean square), with the largest misses on wide gaps. Their differences between two substrates under one metal beat predicting none, though for electrons only narrowly without the gaps of over 5 eV, but those between two metals on one substrate didn't: they were 0.44 eV off against 0.38, though 70% of those measured at 0.2 eV or more had the right sign. The works were compared with those of 62 pairs, mostly from liquid drops on ceramics or glass and then raised by 28% (the median by which the solid metals' calculated surface energies exceed their liquids' measured surface tensions), and were 0.76 J/m² too high on average, most of all on nitrides, SiC and diamond, and their differences were worse than predicting none (1.04 against 0.54 J/m²). The dipole is unchecked. Where two metals' barriers were calculated to differ by 0.65 eV or more, the measured difference was typically a third of that, so a ranking of metals is the calculation's, and may not hold in real contacts. The 25 electron barriers that were calculated at 0.6 eV or less, with 1.5 eV or more for holes, were 0.5 eV too low on average. About a fifth of the library was added after this comparison: most of its magnets, ordered alloys and semimetals, every crystal of over 24 atoms, and those with Pr, Nd or a noble gas. Eleven electron barriers with those metals, seven of them Cr's, were then 0.77 eV off, or 0.43 without Cr on BN, which was 2.2 eV too low. Three more were stopped unfinished.", "properties": {"electron barrier": {"bar": "missed, with an error in a change of substrate of 0.63 eV, against a bar of 0.40 and 1.31 for predicting no change", "least_change_taken_as_resolved": "0.65 eV"}, "hole barrier": {"bar": "missed, with an error in a change of substrate of 0.80 eV, against a bar of 0.40 and 1.71 for predicting no change", "least_change_taken_as_resolved": "0.8 eV"}}, "failed": {"a barrier's change between two metals on one substrate": "an error of 0.44 eV, against a bar of 0.40 and 0.38 for predicting no change", "work of separation": "an error in a change of 1.04 J/m², against a bar of 0.45 and 0.54 for predicting no change"}}, "known_limit": "Against measurements of liquid metals on crystals with a gap, this method's works of separation did worse than predicting no change. They are those of ideal, clean faces, and can be many times the measured ones, above all on diamond, SiC and nitrides. Our DFT code often warns that a k-mesh, which is shifted off Γ, lacks the crystal's symmetry. For 107 bulk crystals with that warning, the HSE06 gaps were within 0.1 eV of VASP's. Its effect on the slabs is untested.", "warnings": ["Nothing tests how far the two crystals would react in time, or whether this interface could be grown. Other faces, endings or oxygen contents can give very different values."], "caution": "Some of these results are doubtful; see the notes after them.", "substrate": {"formula": "InAs", "space_group": "F-43m", "lattice_lengths_A": [6.088, 6.088, 6.088], "face": "(110)", "cells_in_the_ending": 1, "outer_planes_before_relaxing": "InAs, InAs at 2.2 Å", "on_the_relaxed_bare_face": "each element's outermost atom lies at a depth of 0.0 Å for As and 0.7 Å for In", "hse06_gap_eV": 0.29, "r2scan_rvv10_gap_without_spin_orbit_coupling_eV": 0.12, "spin_orbit_coupling_included": true, "bare_ionisation_energy_eV": 5.13, "bare_electron_affinity_eV": 4.84}, "film": {"formula": "Ta2B", "space_group": "I4/mcm", "lattice_lengths_A": [5.768, 5.768, 4.861], "face": "(211)", "cells_in_the_ending": 1, "outer_planes_before_relaxing": "TaB, Ta₂ at 0.6 Å, TaB at 1.0 Å, TaB at 2.4 Å", "on_the_relaxed_bare_face": "each element's outermost atom lies at a depth of 0.0 Å for B and 0.1 Å for Ta", "note": "The lattice lengths are the unstrained crystal's, and the bare levels the strained film's.", "bare_work_function_eV": 4.6}, "fit": "3 cells of Ta₂B(211) on 4 of InAs(110), with [01-1] along [1-1-2], in 104.8 Å² and 196 atoms; the film is strained by +1.4% and −2.9% in the plane and +0.5% along its normal", "values": {"electron_barrier_eV": -0.61, "hole_barrier_eV": 0.9, "work_of_separation_J_per_m2": 2.22, "shortest_distance_across_A": 2.2, "interface_dipole_eV": 0.38}, "standard_errors": {"electron_barrier_eV": 0.61, "hole_barrier_eV": 0.61, "interface_dipole_eV": 0.61}, "definitions": {"electron_barrier_eV": "The substrate's conduction edge less the Fermi level.", "hole_barrier_eV": "The Fermi level less the substrate's valence edge.", "work_of_separation_J_per_m2": "The energy to part the interface into two relaxed slabs, with the film still strained.", "shortest_distance_across_A": "The shortest distance between an atom of the substrate and one of the film.", "interface_dipole_eV": "How far joining raises the film's levels against the substrate's, from where a common vacuum level puts them.", "standard_errors": "Rough allowances for tied endings, a field in a slab, charge in r²SCAN's bands or a semimetal's gap on the k-mesh. They aren't statistical, and leave out the method's own error."}, "search": ["the learned potential PET-MAD, with D3's dispersion, relaxed 32 placings, and has a work of separation of 2.30 J/m² for this one", "InAs ends, before relaxing and in one cell of its face, in InAs, InAs at 2.2 Å", "Ta₂B ends, before relaxing and in one cell of its face, in TaB, Ta₂ at 0.6 Å, TaB at 1.0 Å, TaB at 2.4 Å"], "other_endings": [], "bonding": "shortest distance across 2.20 Å (B–As, the film's atom first); contacts within 1.17 times their covalent radii and 0.7 Å of both atoms' shortest: B–As 1.0 per nm² at 2.20 Å, B–In 1.9 per nm² at 2.34–2.49 Å, Ta–As 12.4 per nm² at 2.55–3.16 Å, Ta–In 7.6 per nm² at 2.78–3.06 Å", "structure": {"cell_A": [[4.305, 6.088, 0.0], [-12.914, 6.088, 0.0], [0.0, 0.0, 50.4]], "symbols": "In As In As In As In As In As In As In As In As In As In As In As In As In As In As In As In As In As In As In As In As In As In As In As In As In As In As In As In As In As In As In As In As In As In As In As In As In As In As In As In As In As In As In As In As B Ta Ta Ta Ta B B Ta Ta Ta Ta B B Ta Ta Ta Ta B B Ta Ta Ta Ta B B Ta Ta Ta Ta B B Ta Ta Ta Ta B B Ta Ta Ta Ta B B Ta Ta Ta Ta B B Ta Ta Ta Ta B B Ta Ta Ta Ta B B Ta Ta Ta Ta B B Ta Ta Ta Ta B B Ta Ta Ta Ta B B Ta Ta Ta Ta B B Ta Ta Ta Ta B B Ta Ta Ta Ta B B Ta Ta Ta Ta B B Ta Ta Ta Ta B", "substrate_atoms": 88, "positions_from_the_learned_potential_A": [[-8.61, 6.52, 8.02], [-6.45, 7.81, 7.29], [-6.45, 9.12, 9.6], [-8.6, 10.64, 9.73], [-8.61, 6.11, 11.88], [-6.45, 7.64, 11.82], [-6.46, 9.13, 13.99], [-8.61, 10.65, 13.99], [-8.61, 6.09, 16.15], [-6.46, 7.61, 16.15], [-6.46, 9.13, 18.3], [-8.61, 4.57, 18.3], [-8.61, 6.09, 20.45], [-6.46, 7.61, 20.45], [-6.46, 9.13, 22.6], [-8.61, 10.65, 22.6], [-8.65, 5.94, 24.83], [-6.58, 7.56, 24.79], [-6.65, 8.83, 27.09], [-8.57, 10.71, 27.0], [-9.21, 5.36, 29.14], [-7.12, 7.2, 29.39], [-4.3, 6.52, 8.02], [-2.15, 7.81, 7.29], [-2.14, 9.12, 9.6], [-8.6, 4.55, 9.73], [-4.3, 6.11, 11.88], [-2.15, 7.64, 11.82], [-2.15, 9.13, 13.99], [-8.61, 4.57, 13.99], [-4.3, 6.09, 16.15], [-2.15, 7.61, 16.15], [-6.46, 3.04, 18.3], [-4.3, 4.57, 18.3], [-4.3, 6.09, 20.45], [-2.15, 7.61, 20.45], [-2.15, 9.13, 22.6], [-8.61, 4.57, 22.6], [-4.35, 6.24, 24.6], [-2.16, 7.66, 24.79], [-6.36, 3.03, 26.98], [-8.71, 4.21, 26.9], [-3.72, 5.23, 29.04], [-1.53, 7.71, 29.23], [0.0, 0.43, 8.02], [-10.76, 7.81, 7.29], [-10.75, 9.12, 9.6], [0.01, 4.55, 9.73], [0.0, 0.02, 11.88], [-10.76, 7.64, 11.82], [2.15, 3.04, 13.99], [0.0, 4.57, 13.99], [-8.61, 12.18, 16.15], [-10.76, 7.61, 16.15], [2.15, 3.04, 18.3], [-8.61, 10.65, 18.3], [0.0, 0.0, 20.45], [-10.76, 7.61, 20.45], [2.15, 3.04, 22.6], [0.0, 4.57, 22.6], [-8.52, 12.13, 24.76], [-10.71, 7.6, 24.83], [2.08, 3.25, 26.79], [0.02, 4.83, 26.73], [-12.14, 6.14, 29.06], [1.47, 2.79, 29.43], [0.0, 6.52, 8.02], [-2.15, 1.72, 7.29], [-2.14, 3.03, 9.6], [-4.3, 4.55, 9.73], [0.0, 6.11, 11.88], [-2.15, 1.55, 11.82], [-2.15, 3.04, 13.99], [-4.3, 4.57, 13.99], [-0.0, 6.09, 16.15], [-2.15, 1.52, 16.15], [-2.15, 3.04, 18.3], [-0.0, 4.57, 18.3], [0.0, 6.09, 20.45], [-2.15, 1.52, 20.45], [-2.15, 3.04, 22.6], [-4.3, 4.57, 22.6], [0.02, 6.25, 24.58], [-2.04, 1.5, 24.74], [-2.06, 3.22, 26.68], [-4.29, 4.6, 26.62], [0.71, 5.99, 29.03], [-2.24, 2.86, 29.33], [-0.85, 3.75, 43.11], [-8.95, 11.65, 43.03], [1.06, 2.3, 42.93], [1.13, 5.03, 42.77], [-1.9, 1.67, 42.5], [-9.81, 9.47, 42.43], [2.68, 5.93, 40.98], [-0.92, 3.64, 40.81], [0.33, 6.4, 40.57], [0.47, 1.03, 40.56], [1.76, 3.74, 40.22], [-1.9, 1.5, 40.08], [-2.28, 3.87, 38.74], [2.72, 5.76, 38.59], [-0.26, 2.38, 38.26], [-0.26, 5.11, 38.25], [-3.25, 1.73, 37.88], [1.72, 3.76, 37.68], [1.39, 5.82, 36.54], [-2.25, 3.79, 36.35], [-9.55, 10.53, 35.97], [-0.89, 1.08, 35.96], [0.39, 3.81, 35.62], [-3.2, 1.6, 35.49], [0.7, 1.97, 34.13], [1.35, 5.81, 33.98], [-1.66, 2.44, 33.66], [-10.13, 9.24, 33.63], [4.04, 5.89, 33.45], [0.45, 3.62, 33.21], [-0.01, 6.16, 31.8], [0.72, 1.75, 31.75], [1.97, 4.52, 31.35], [-2.22, 1.16, 31.29], [-0.8, 3.98, 31.11], [3.99, 5.77, 31.14], [-9.46, 7.81, 43.11], [-4.65, 9.63, 43.03], [-7.55, 6.36, 42.93], [-7.48, 9.09, 42.77], [-10.51, 5.73, 42.5], [-5.5, 7.44, 42.43], [-5.93, 9.98, 40.98], [-9.53, 7.69, 40.81], [-8.28, 10.46, 40.57], [-8.14, 5.09, 40.56], [-6.85, 7.8, 40.22], [-10.51, 5.56, 40.08], [-10.89, 7.93, 38.74], [-5.89, 9.82, 38.59], [-8.87, 6.44, 38.26], [-8.87, 9.16, 38.25], [-11.86, 5.79, 37.88], [-6.89, 7.82, 37.68], [-7.22, 9.88, 36.54], [-10.86, 7.85, 36.35], [-5.24, 8.5, 35.98], [-9.49, 5.13, 35.97], [-8.22, 7.87, 35.63], [-11.81, 5.66, 35.51], [-7.89, 6.05, 34.14], [-7.23, 9.87, 34.03], [-10.25, 6.52, 33.72], [-5.82, 7.22, 33.67], [-4.55, 9.98, 33.45], [-8.16, 7.71, 33.22], [-8.61, 10.19, 31.82], [-7.88, 5.85, 31.77], [-6.61, 8.66, 31.44], [-10.84, 5.25, 31.45], [-9.41, 8.07, 31.08], [-4.58, 9.88, 31.12], [-5.16, 5.78, 43.11], [-0.34, 7.6, 43.03], [-3.25, 4.33, 42.93], [-3.17, 7.06, 42.77], [-6.21, 3.7, 42.5], [-1.2, 5.41, 42.43], [-1.63, 7.96, 40.98], [-5.23, 5.66, 40.81], [-3.98, 8.43, 40.57], [-3.84, 3.06, 40.56], [-2.55, 5.77, 40.22], [-6.2, 3.53, 40.08], [-6.58, 5.9, 38.74], [-1.59, 7.79, 38.59], [-4.57, 4.41, 38.26], [-4.57, 7.14, 38.25], [-7.56, 3.76, 37.88], [-2.59, 5.79, 37.68], [-2.92, 7.85, 36.54], [-6.56, 5.82, 36.35], [-0.94, 6.47, 35.96], [-5.18, 3.1, 35.95], [-3.92, 5.83, 35.62], [-7.5, 3.62, 35.51], [-3.6, 4.0, 34.1], [-2.94, 7.84, 34.0], [-5.97, 4.47, 33.68], [-1.53, 5.18, 33.64], [-0.27, 7.94, 33.38], [-3.87, 5.65, 33.22], [-4.28, 8.24, 31.78], [-3.59, 3.83, 31.68], [-2.39, 6.53, 31.39], [-6.52, 3.25, 31.25], [-5.22, 6.1, 31.21], [-0.32, 7.79, 31.07]], "relaxed_positions_A": [[-8.61, 6.52, 8.02], [-6.45, 7.81, 7.29], [-6.45, 9.12, 9.6], [-8.6, 10.64, 9.73], [-8.61, 6.11, 11.88], [-6.45, 7.64, 11.82], [-6.46, 9.13, 13.99], [-8.61, 10.65, 13.99], [-8.61, 6.09, 16.15], [-6.46, 7.61, 16.15], [-6.46, 9.13, 18.3], [-8.61, 4.57, 18.3], [-8.61, 6.09, 20.45], [-6.46, 7.61, 20.45], [-6.46, 9.13, 22.6], [-8.61, 10.65, 22.6], [-8.66, 5.95, 24.84], [-6.57, 7.56, 24.74], [-6.65, 8.77, 27.1], [-8.54, 10.7, 26.98], [-9.18, 5.29, 29.19], [-7.11, 7.24, 29.37], [-4.3, 6.52, 8.02], [-2.15, 7.81, 7.29], [-2.14, 9.12, 9.6], [-8.6, 4.55, 9.73], [-4.3, 6.11, 11.88], [-2.15, 7.64, 11.82], [-2.15, 9.13, 13.99], [-8.61, 4.57, 13.99], [-4.3, 6.09, 16.15], [-2.15, 7.61, 16.15], [-6.46, 3.04, 18.3], [-4.3, 4.57, 18.3], [-4.3, 6.09, 20.45], [-2.15, 7.61, 20.45], [-2.15, 9.13, 22.6], [-8.61, 4.57, 22.6], [-4.33, 6.23, 24.63], [-2.15, 7.7, 24.78], [-6.35, 3.1, 27.0], [-8.73, 4.21, 26.89], [-3.64, 5.27, 29.08], [-1.54, 7.74, 29.23], [0.0, 0.43, 8.02], [-10.76, 7.81, 7.29], [-10.75, 9.12, 9.6], [0.01, 4.55, 9.73], [0.0, 0.02, 11.88], [-10.76, 7.64, 11.82], [2.15, 3.04, 13.99], [0.0, 4.57, 13.99], [-8.61, 12.18, 16.15], [-10.76, 7.61, 16.15], [2.15, 3.04, 18.3], [-8.61, 10.65, 18.3], [0.0, 0.0, 20.45], [-10.76, 7.61, 20.45], [2.15, 3.04, 22.6], [0.0, 4.57, 22.6], [-8.51, 12.13, 24.77], [-10.71, 7.63, 24.82], [2.08, 3.26, 26.84], [-0.0, 4.83, 26.77], [-12.18, 6.05, 29.1], [1.52, 2.71, 29.4], [0.0, 6.52, 8.02], [-2.15, 1.72, 7.29], [-2.14, 3.03, 9.6], [-4.3, 4.55, 9.73], [0.0, 6.11, 11.88], [-2.15, 1.55, 11.82], [-2.15, 3.04, 13.99], [-4.3, 4.57, 13.99], [0.0, 6.09, 16.15], [-2.15, 1.52, 16.15], [-2.15, 3.04, 18.3], [0.0, 4.57, 18.3], [0.0, 6.09, 20.45], [-2.15, 1.52, 20.45], [-2.15, 3.04, 22.6], [-4.3, 4.57, 22.6], [0.01, 6.23, 24.62], [-2.04, 1.49, 24.71], [-2.06, 3.17, 26.7], [-4.24, 4.62, 26.66], [0.65, 6.04, 29.07], [-2.21, 2.78, 29.34], [-0.86, 3.74, 43.13], [-8.95, 11.64, 43.05], [1.05, 2.28, 42.95], [1.13, 5.01, 42.79], [-1.91, 1.66, 42.52], [-9.81, 9.45, 42.45], [2.68, 5.91, 41.0], [-0.93, 3.62, 40.82], [0.32, 6.38, 40.59], [0.46, 1.02, 40.58], [1.75, 3.72, 40.24], [-1.9, 1.48, 40.1], [-2.28, 3.85, 38.76], [2.71, 5.74, 38.61], [-0.27, 2.37, 38.27], [-0.27, 5.09, 38.27], [-3.26, 1.71, 37.89], [1.71, 3.74, 37.7], [1.38, 5.8, 36.56], [-2.26, 3.78, 36.36], [-9.56, 10.53, 35.99], [-0.91, 1.08, 35.98], [0.38, 3.8, 35.63], [-3.22, 1.65, 35.46], [0.7, 1.95, 34.16], [1.36, 5.82, 34.01], [-1.64, 2.45, 33.66], [-10.15, 9.25, 33.67], [4.02, 5.89, 33.44], [0.44, 3.63, 33.22], [-0.02, 6.11, 31.85], [0.74, 1.75, 31.78], [1.98, 4.48, 31.34], [-2.23, 1.11, 31.33], [-0.83, 3.97, 31.11], [4.0, 5.74, 31.17], [-9.46, 7.8, 43.13], [-4.65, 9.61, 43.05], [-7.56, 6.34, 42.95], [-7.48, 9.07, 42.79], [-10.52, 5.72, 42.52], [-5.51, 7.42, 42.45], [-5.93, 9.97, 41.0], [-9.54, 7.68, 40.82], [-8.28, 10.44, 40.59], [-8.15, 5.07, 40.58], [-6.86, 7.78, 40.24], [-10.51, 5.54, 40.1], [-10.89, 7.91, 38.76], [-5.9, 9.8, 38.61], [-8.88, 6.43, 38.27], [-8.88, 9.15, 38.27], [-11.86, 5.77, 37.89], [-6.89, 7.8, 37.7], [-7.23, 9.86, 36.56], [-10.87, 7.83, 36.36], [-5.25, 8.5, 36.0], [-9.5, 5.14, 35.99], [-8.22, 7.86, 35.64], [-11.83, 5.71, 35.49], [-7.9, 6.02, 34.18], [-7.23, 9.89, 34.06], [-10.24, 6.54, 33.72], [-5.82, 7.22, 33.69], [-4.57, 9.97, 33.45], [-8.17, 7.74, 33.23], [-8.62, 10.16, 31.93], [-7.86, 5.85, 31.79], [-6.61, 8.63, 31.45], [-10.84, 5.21, 31.48], [-9.4, 8.07, 31.1], [-4.58, 9.88, 31.16], [-5.16, 5.77, 43.13], [-0.35, 7.58, 43.05], [-3.25, 4.31, 42.95], [-3.18, 7.04, 42.79], [-6.21, 3.69, 42.52], [-1.2, 5.39, 42.45], [-1.63, 7.94, 41.0], [-5.23, 5.65, 40.82], [-3.98, 8.41, 40.59], [-3.84, 3.04, 40.58], [-2.55, 5.75, 40.24], [-6.21, 3.51, 40.1], [-6.59, 5.88, 38.76], [-1.59, 7.77, 38.61], [-4.57, 4.4, 38.27], [-4.57, 7.12, 38.27], [-7.56, 3.74, 37.89], [-2.59, 5.77, 37.7], [-2.92, 7.83, 36.56], [-6.56, 5.81, 36.36], [-0.94, 6.47, 35.98], [-5.2, 3.1, 35.97], [-3.92, 5.82, 35.63], [-7.52, 3.66, 35.5], [-3.6, 3.97, 34.13], [-2.94, 7.84, 34.03], [-5.95, 4.47, 33.7], [-1.53, 5.17, 33.67], [-0.29, 7.93, 33.37], [-3.88, 5.65, 33.24], [-4.29, 8.22, 31.86], [-3.58, 3.83, 31.7], [-2.4, 6.52, 31.42], [-6.54, 3.23, 31.29], [-5.21, 6.12, 31.21], [-0.35, 7.79, 31.08]], "largest_force_eV_per_A": 0.043}, "notes_on_the_results": {"warnings": ["r²SCAN all but closes InAs's gap, so its edges are less sure.", "The Fermi level has reached r²SCAN's own conduction band, whose carriers hold it back, so the barriers are less sure. The edges are read just behind the relaxed atoms.", "A negative barrier's size isn't reliable, since the edges were corrected after the charge had settled, and the k-mesh misses the band's extremum. It means that there is little or no barrier, and that the other is about the gap.", "The joined cell has rearranged, moving an atom of As in InAs by 1.4 Å, and another search could end elsewhere."]}, "run_times": ["structure search with the learned potential PET-MAD and D3 (196 atoms): 297 s on 16 vCPUs (Intel Xeon).", "r²SCAN+rVV10 potentials and edges of a bulk crystal in our DFT code (2 atoms): 4 s on 16 vCPUs (AMD EPYC).", "HSE06 band edges of a bulk crystal in our DFT code (2 atoms): 6 s on 16 vCPUs (AMD EPYC).", "r²SCAN+rVV10 relaxation of a slab in our DFT code, 3 runs (88 to 196 atoms): 81 to 619 s each on 16 vCPUs (AMD EPYC, Intel Xeon).", "r²SCAN+rVV10 single point of a slab in our DFT code, 3 runs (88 to 196 atoms): 34 to 414 s each on 16 vCPUs (AMD EPYC)."]}